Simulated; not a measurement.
{"formula": "SnTaTe2", "space_group": "P6_3/mmc", "property": "Bader charges", "method": {"name": "r²SCAN+rVV10, with Bader's analysis of the density", "program": "our DFT code", "known_error": "In our tests on over 100 crystals, our DFT code's and VASP's mean charges of an element differed by 0.01 e in the median, and by about 0.3 e at most, in perchlorates, where our DFT code's match a calculation with all the electrons."}, "notes": ["A Bader charge is not an oxidation state: in a salt it's usually smaller, and in an alloy it also counts how the atoms share the space.", "Our own script averages the atoms' charges, and gives any maximum of the density on a bond between two like atoms of a non-metal or metalloid to those atoms.", "Electrons between the atoms, as in an electride, count as an atom's unless the density has a maximum there.", "The values leave out spin–orbit coupling."], "values": {"mean_charges_e": {"Sn": 0.23, "Ta": 1.19, "Te": -0.71}, "mean_basin_volumes_Å3": {"Sn": 33.7, "Ta": 16.0, "Te": 31.1}}, "structure": {"cell": {"a": 3.612, "c": 19.801}, "sites": [["Sn", "2a", 0, 0, 0], ["Ta", "2c", "1/3", "2/3", 0.25], ["Te", "4e", 0, 0, 0.1582]], "relaxed_in": "r²SCAN+rVV10", "starting_structure": "a guess, made by putting other elements into another crystal's structure, and relaxing or resizing it with learned potentials"}, "ground_state": {"method": "r²SCAN+rVV10", "program": "our DFT code", "energy_above_hull_meV_per_atom": 110, "magnetic_order": "none"}, "run_times": {"this_property": ["Our DFT code, r²SCAN+rVV10 single point with Bader charges (8 atoms, 588 k-points): 17 s on 4 vCPUs (AMD EPYC)."]}}